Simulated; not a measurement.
{"reaction": "CrO2Cl2 + SiH3N(CH3)2 → CrO2(N(CH3)2)Cl + SiH3Cl", "what": "Exchange of ligands in the gas: Cl on Cr changes places with N(CH3)2 on the Si of SiH3N(CH3)2.", "about": "One reaction of two uncharged molecules in the gas. The first is a precursor for atomic layer or chemical vapour deposition, a fragment of one or the product of its earlier exchanges, and the other a co-reactant, etchant, by-product or radical that it may meet. Such reactions run where doses overlap, and are only analogues of those on a surface. The reaction was listed by rule, so the same pair may react faster in another way, and its molecules may never have been made. Each is taken as a monomer, though some, such as BH3 and many of Al's, dimerise. Formulas show which atoms are joined, and no multiple bonds.", "method": {"program": "PySCF 2.15.1, in Gaussian basis sets with density fitting. Elements beyond Kr have scalar-relativistic core potentials, and lighter ones no relativity.", "search": "The learned potential OrbMol-v2 searched each molecule's shapes, conformers and spins. It sought the path from random guesses with the bonds half made, and by drawing the free molecules together, and followed each saddle down on both sides. Isomers of one complex are taken to interconvert freely.", "structures": "The lowest few forms of each molecule and the lowest path's saddles were relaxed in ωB97X-D3(BJ), in def2-TZVP with def2-SVP on C and H. So were that path's intermediates, and the reactants' complex and the deepest one where the potential binds them by over 34 kJ/mol, in one whole spin. That functional also gave the harmonic vibrations (by finite differences), the dipoles, the Mayer bond orders and the Hirshfeld charges, whose free atoms are spherical, spin-restricted Hartree–Fock ones.", "energies": "Single points on those structures in def2-TZVPD, with no counterpoise correction. ωB97M-V is the main method, and each molecule has the spin that is lowest in it. Open shells are unrestricted, and so is a singlet saddle, pair's complex or molecule with a partly filled d shell, where ωB97X-D3(BJ) finds that lower. Those states were tested for stability only in that functional, from which the others start. The d⁰ molecules of Cr, Ru and Os were tested too, unless a doubt says otherwise, but are taken as open shells only where all four functionals prefer that by 8 kJ/mol or more, since exact exchange favours it. Other singlet molecules are restricted and untested. r²SCAN has no exact exchange, and usually puts barriers too low. Spin–orbit coupling is left out, but for the levels of free O, OH and halogen atoms, which are from separate first-order PBE0 runs in our DFT code.", "CCSD(T)": "On restricted Hartree–Fock orbitals with a frozen core, in def2-TZVPP, plus MP2's change on going to def2-QZVPP. It isn't extrapolated to a complete basis. Transition metals' outer s and p shells, and the d shells of Ga to Br and In to I, are correlated in these valence bases with no counterpoise correction, which overbinds their saddles and complexes (by up to 26 kJ/mol, or 39%, in a few tests in MP2).", "thermal_terms": "Ideal gases at 1 bar, of rigid rotors with unscaled harmonic vibrations, each in one conformer. The entropy of modes under about 100 cm⁻¹ is damped by Grimme's formula. All the methods share these terms.", "rates": "Transition-state theory from the free reactants over each saddle, with Eckart's tunnelling. That is in series with their meeting, as hard spheres 5 Å across, and with the products' parting, by detailed balance with such a meeting (or for a single product, with its falling apart at kT/h). They're forward rates, in the limit of high pressure, with any complex in a steady state. An error of 10 kJ/mol changes one eightfold at 300 °C. The shared entropies' error can be tenfold too, and isn't in the spread."}, "known_errors": ["Against measurements on small molecules, ωB97M-V missed three of our five marks. Its reaction enthalpies are off by 7 kJ/mol on average (8%) in 27 cases with no transition metal, which passed, and by 20 (24%) in 14 with one, which missed. Its 16 rates of abstraction are off threefold on average, which passed. Its 12 other rates are off twentyfold, and their changes between like cases by 106%, which missed. The worst are its only two of transition metals: Ti(NMe2)4 with NH3 is ten million times too slow, for no known reason, and Fe(CO)4 with H2, which changes spin, 20,000 times too fast. Its 20 activation energies are off by 7 kJ/mol (42%), which missed. In that order CCSD(T), which lacks that Ti case, is off by 6%, 16%, elevenfold, eightfold and 21%. Four more cases have no calculated rate. Nearly all the rates are of silanes and germanes, and none is of Mo, W, Ru, Rh or Ir, nor of an exchange between centres, a silylation, an addition to an oxo or a transfer of O.", "In 47 random cases with a rate, most of them small, a separate search from other random starts gave one over ten times higher in 1 (2%), by 300,000 times, and over ten times lower in 2.", "DFT refines only the potential's lowest saddle for a stage, unless that fails. "], "molecules": {"CrO2Cl2": {"spin": "singlet", "reacting_bonds": ["Cr–Cl 2.11 Å, order 1.05"], "charges_e": ["Cr +0.70"], "dipole_D": 0.34, "symmetry_number": 2}, "SiH3N(CH3)2": {"spin": "singlet", "reacting_bonds": ["Si–N 1.72 Å, order 1.11"], "charges_e": ["Si +0.34"], "dipole_D": 1.06, "symmetry_number": 1}, "CrO2(N(CH3)2)Cl": {"spin": "singlet", "reacting_bonds": ["Cr–N 1.75 Å, order 1.11"], "charges_e": ["Cr +0.68"], "dipole_D": 5.38, "symmetry_number": 1}, "SiH3Cl": {"spin": "singlet", "reacting_bonds": ["Si–Cl 2.05 Å, order 1.13"], "charges_e": ["Si +0.34"], "dipole_D": 1.34, "symmetry_number": 3}}, "reaction_enthalpy_at_298_K_kJ_mol": {"ωB97M-V": -66.2, "PW6B95-D3(BJ)": -67.3, "PBE0-D3(BJ)": -69.2, "r²SCAN-D4": -69.3, "CCSD(T)": -78.9, "range": "12.7 kJ/mol, 18% of their mean size", "signs": "agree"}, "of_which_zero_point_kJ_mol": 0.0, "reaction_entropy_at_298_K_J_mol_K": -9.4, "ωB97M-V_reaction_free_energy_at_1_bar_kJ_mol": {"100 °C": -62.4, "200 °C": -60.9, "300 °C": -59.4, "400 °C": -57.8}, "paths": [{"whole_spin": "singlet", "tries": 128, "path": "The lowest found. A lower one may exist.", "stages": [{"imaginary_mode_cm-1": "57i", "enthalpy_over_the_free_reactants_at_298_K_kJ_mol": {"ωB97M-V": 24.8, "PW6B95-D3(BJ)": 23.9, "PBE0-D3(BJ)": 23.3, "r²SCAN-D4": 24.0, "CCSD(T)": 9.6, "range": "15.2 kJ/mol, 72% of their mean size", "signs": "agree"}, "of_which_zero_point_kJ_mol": 8.6, "entropy_at_298_K_J_mol_K": -206.1, "parting": ["Cr–Cl 2.53 Å, order 0.50", "Si–N 2.07 Å, order 0.51"], "forming": ["Cr–N 1.96 Å, order 0.77", "Si–Cl 2.19 Å, order 0.79"], "charge_on_the_first_reactants_atoms_e": -0.07, "structure_Å": "Cr 0.00 0.00 0.00; Cl -0.68 0.24 2.43; Cl 0.90 1.94 0.41; O -0.21 0.17 -1.52; O 1.03 -1.11 0.21; C -1.88 -2.05 -0.70; H -1.92 -1.69 -1.74; H -1.04 -2.75 -0.59; H -2.82 -2.58 -0.45; N -1.71 -0.93 0.24; C -2.76 0.08 0.00; H -3.74 -0.36 0.24; H -2.61 0.95 0.66; H -2.76 0.41 -1.05; Si -1.76 -1.65 2.18; H -0.91 -2.77 1.71; H -3.23 -1.76 1.94; H -1.75 -1.83 3.67"}]}], "rates": {"°C": [100, 200, 300, 400], "log10_rate_constant_cm3_per_molecule_and_s": {"ωB97M-V": [-20.7, -19.7, -19.1, -18.6], "PW6B95-D3(BJ)": [-20.5, -19.6, -19.0, -18.5], "PBE0-D3(BJ)": [-20.4, -19.6, -18.9, -18.5], "r²SCAN-D4": [-20.5, -19.6, -19.0, -18.5], "CCSD(T)": [-18.5, -18.1, -17.7, -17.4], "range": [2.2, 1.6, 1.4, 1.2]}, "ωB97M-V_log10_chance_per_collision": [-11.2, -10.3, -9.7, -9.2], "ωB97M-V_limited_at_300_°C_by": "a saddle", "ωB97M-V_tunnelling_factor_at_the_highest_saddle": [1.0, 1.0, 1.0, 1.0]}, "run_times": ["search over shapes, conformers and spins, with the learned potential OrbMol-v2, 4 runs (5 to 13 atoms): 12 to 45 s each on 4 vCPUs (AMD EPYC).", "ωB97X-D3(BJ) relaxations and vibrations, and single points in four functionals, in PySCF, 4 runs (5 to 13 atoms): 191 to 1,545 s each on 8 vCPUs (AMD EPYC, Intel Xeon).", "ωB97X-D3(BJ) relaxations and vibrations, and single points in four functionals, in PySCF, 2 runs (5 to 13 atoms): 37 to 245 s each on 4 vCPUs (AMD EPYC).", "search for a reaction's path, with the learned potential OrbMol-v2, 2 runs (18 atoms): 582 to 686 s each on 16 vCPUs (AMD EPYC).", "ωB97X-D3(BJ) saddle search and vibrations, and single points in four functionals, in PySCF (18 atoms): 1,553 s on 16 vCPUs (Intel Xeon).", "CCSD(T) in a triple-zeta basis, and MP2 in that and a quadruple-zeta one, in PySCF (18 atoms): 5,787 s on 32 vCPUs (AMD EPYC).", "CCSD(T) in a triple-zeta basis, and MP2 in that and a quadruple-zeta one, in PySCF, 2 runs (5 to 13 atoms): 278 to 349 s each on 8 vCPUs (AMD EPYC).", "CCSD(T) in a triple-zeta basis, and MP2 in that and a quadruple-zeta one, in PySCF (13 atoms): 2,133 s on 16 vCPUs (AMD EPYC).", "CCSD(T) in a triple-zeta basis, and MP2 in that and a quadruple-zeta one, in PySCF (5 atoms): 24 s on 4 vCPUs (AMD EPYC)."]}